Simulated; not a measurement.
{"formula": "Ti3AgN", "space_group": "Cmcm", "property": "Bader charges", "method": {"name": "r²SCAN, with Bader's analysis of the density", "program": "our DFT code", "known_error": "In our tests on over 100 crystals, our DFT code's and VASP's mean charges of an element differed by 0.01 e in the median, and by about 0.3 e at most, in perchlorates, where our DFT code's match a calculation with all the electrons."}, "notes": ["Sites are numbered by element in the order of the structure's list, and are given only where an element's atoms differ by 0.05 e or more.", "A Bader charge is not an oxidation state: in a salt it's usually smaller, and in an alloy it also counts how the atoms share the space.", "Our own script averages the atoms' charges, and gives any maximum of the density on a bond between two like atoms of a non-metal or metalloid to those atoms.", "Electrons between the atoms, as in an electride, count as an atom's unless the density has a maximum there."], "structure": {"cell": {"a": 3.056, "b": 11.126, "c": 8.372}, "sites": [["Ti", "4c", 0, 0.036, 0.25], ["Ti", "8f", 0, 0.381, 0.0435], ["Ag", "4c", 0, 0.7459, 0.25], ["N", "4a", 0, 0, 0]], "relaxed_in": "r²SCAN", "starting_structure": "a guess, made by putting other elements into a structure that a learned potential had relaxed, and scaling its cell"}, "values": {"mean_charges_e": {"Ti": 1.23, "Ag": -1.68, "N": -2.0}, "charges_of_unlike_sites_e": {"Ti1": 1.04, "Ti2": 1.32}, "mean_basin_volumes_Å3": {"Ti": 11.5, "Ag": 24.9, "N": 11.8}}, "ground_state": {"method": "r²SCAN", "program": "our DFT code", "energy_above_hull_meV_per_atom": 58, "magnetic_order": "none"}, "run_times": {"this_property": ["Our DFT code, r²SCAN single point with Bader charges (10 atoms, 648 k-points): 35 s on 4 vCPUs (Intel Xeon)."]}}